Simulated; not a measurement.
{"material": "LiCu2Si", "structure_type": "space group Fm-3m", "space_group": "Fm-3m (225)", "method": "Plane-wave PAW DFT, on a perfect, fully ordered crystal. r²SCAN, PBEsol and RPBE each relaxed it at 0 K within its space group, and searched its primitive cell for a lower electronic or magnetic state. Each keeps its own lattice. The main method is r²SCAN, whose lattice and moments any further method takes, with no such search. Spin–orbit coupling is left out unless it's named. The values are thermal means at 295 K over the interpolated bands' Fermi surface, of both spins. ρλ is the resistivity times the mean free path if every state has the same path, and at equal specularity and reflection a lower one usually means that walls and grain boundaries cost less. Its mean is that of the mean conductivity. The ballistic conductance is per area of the named plane. Sheets are counted in the double-zone scheme where the space group sticks bands together. These values have no lab check of their own.", "conventional_cell_by_method": {"r²SCAN": {"a_A": 5.6996}, "PBEsol": {"a_A": 5.6798}, "RPBE": {"a_A": 5.8246}}, "primitive_cell_in_r²SCAN": {"vectors_A": [[0.0, 2.8498, 2.8498], [2.8498, 0.0, 2.8498], [2.8498, 2.8498, 0.0]], "fractional_sites": [["Li", 0.0, 0.0, 0.0], ["Cu", 0.25, 0.25, 0.25], ["Cu", 0.75, 0.75, 0.75], ["Si", 0.5, 0.5, 0.5]]}, "by_method": {"r²SCAN": {"rho_lambda_1e-16_ohm_m2": 9.13, "ballistic_conductance_1e15_S_m2": {"(001)": 0.812, "(110)": 0.814, "(111)": 0.837, "mean over all planes": 0.822}, "area_of_both_spins_per_A2": 33.5, "mean_speed_1e5_m_s": 11.2, "states_per_eV_and_atom": 0.216}, "PBEsol": {"rho_lambda_1e-16_ohm_m2": 9.03, "ballistic_conductance_1e15_S_m2": {"(001)": 0.824, "(110)": 0.824, "(111)": 0.844, "mean over all planes": 0.831}, "area_of_both_spins_per_A2": 33.9, "mean_speed_1e5_m_s": 10.9, "states_per_eV_and_atom": 0.223}, "RPBE": {"rho_lambda_1e-16_ohm_m2": 9.38, "ballistic_conductance_1e15_S_m2": {"(001)": 0.801, "(110)": 0.79, "(111)": 0.81, "mean over all planes": 0.8}, "area_of_both_spins_per_A2": 32.6, "mean_speed_1e5_m_s": 10.6, "states_per_eV_and_atom": 0.239}, "r²SCAN with spin–orbit coupling": {"rho_lambda_1e-16_ohm_m2": 9.11, "ballistic_conductance_1e15_S_m2": {"(001)": 0.813, "(110)": 0.816, "(111)": 0.838, "mean over all planes": 0.823}, "area_of_both_spins_per_A2": 33.5, "mean_speed_1e5_m_s": 11.2, "states_per_eV_and_atom": 0.217}, "LAK": {"rho_lambda_1e-16_ohm_m2": 9.17, "ballistic_conductance_1e15_S_m2": {"(001)": 0.806, "(110)": 0.81, "(111)": 0.834, "mean over all planes": 0.818}, "area_of_both_spins_per_A2": 33.3, "mean_speed_1e5_m_s": 11.1, "states_per_eV_and_atom": 0.218}, "TASK": {"rho_lambda_1e-16_ohm_m2": 9.2, "ballistic_conductance_1e15_S_m2": {"(001)": 0.802, "(110)": 0.808, "(111)": 0.833, "mean over all planes": 0.815}, "area_of_both_spins_per_A2": 33.2, "mean_speed_1e5_m_s": 11.7, "states_per_eV_and_atom": 0.207}, "HSE06": {"rho_lambda_1e-16_ohm_m2": 9.11, "ballistic_conductance_1e15_S_m2": {"(001)": 0.816, "(110)": 0.813, "(111)": 0.839, "mean over all planes": 0.823}, "area_of_both_spins_per_A2": 33.6, "mean_speed_1e5_m_s": 13.1, "states_per_eV_and_atom": 0.186}}, "mean_rho_lambda": {"range_across_methods_as_percent_of_their_mean": 3.8, "over_copper's_in_the_same_functional": {"r²SCAN": 1.39, "PBEsol": 1.38, "RPBE": 1.35, "r²SCAN with spin–orbit coupling": 1.38, "LAK": 1.39, "TASK": 1.4, "HSE06": 1.38}}, "sheets_in_r²SCAN_at_0_K_with_at_least_1_percent_of_the_area": [{"copies": 1, "form": "open", "percent_of_the_area": 52.0, "mean_speed_1e5_m_s": 10.4}, {"copies": 1, "form": "open", "percent_of_the_area": 40.0, "mean_speed_1e5_m_s": 11.7}, {"copies": 1, "form": "closed, around holes", "percent_of_the_area": 8.3, "mean_speed_1e5_m_s": 14.0}], "percent_of_the_projected_states_within_0.1_eV_of_the_Fermi_level_in_r²SCAN": {"Li s": 2, "Li p": 2, "Cu s": 5, "Cu p": 9, "Cu d": 26, "Si s": 4, "Si p": 50}, "run_times": ["r²SCAN relaxation of the crystal, with a search for lower electronic states, in the DFT code (4 atoms): 91 s on 16 vCPUs (Intel Xeon).", "PBEsol relaxation of the crystal, with a search for lower electronic states, in the DFT code (4 atoms): 26 s on 32 vCPUs (AMD EPYC).", "RPBE relaxation of the crystal, with a search for lower electronic states, in the DFT code (4 atoms): 31 s on 32 vCPUs (Intel Xeon).", "r²SCAN Fermi surface, in the DFT code (4 atoms): 9 s on 16 vCPUs (Intel Xeon 6975P-C).", "PBEsol Fermi surface, in the DFT code (4 atoms): 5 s on 16 vCPUs (AMD EPYC).", "RPBE Fermi surface, in the DFT code (4 atoms): 10 s on 16 vCPUs (Intel Xeon).", "r²SCAN with spin–orbit coupling Fermi surface, in the DFT code (4 atoms): 16 s on 16 vCPUs (Intel Xeon 6975P-C).", "LAK Fermi surface, in the DFT code (4 atoms): 16 s on 16 vCPUs (Intel Xeon).", "TASK Fermi surface, in the DFT code (4 atoms): 8 s on 16 vCPUs (Intel Xeon).", "HSE06 Fermi surface, in the DFT code (4 atoms): 18 s on 16 vCPUs (Intel Xeon 6975P-C)."]}